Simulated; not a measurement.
{"formula": "Ti3Mo3Sb2", "space_group": "R32", "property": "plasma frequency and Fermi velocity", "method": {"name": "r²SCAN", "program": "The DFT code and BoltzTraP2 26.3.1", "known_error": "In our tests on 28 metals, its plasma frequencies missed the measured ones by 13% in the median and were mostly too high, most of all in the magnets Fe and FeSn, at 1.7 and 2.6 times the measured."}, "notes": ["BoltzTraP2 interpolated the bands from 1150 irreducible k-points. The sums over the Fermi surface are at 300 K, without spin–orbit coupling. The plasma frequency is Drude's, unscreened. All electrons are taken to have one mean free path λ, which isn't calculated. Correlations that make electrons heavier are left out."], "structure": {"cell": {"a": 7.227, "c": 8.84}, "sites": [["Ti", "9d", 0.7428, 0, 0], ["Mo", "9e", 0.2463, 0, 0.5], ["Sb", "6c", 0, 0, 0.2418]], "relaxed_in": "r²SCAN", "starting_structure": "a guess, made by putting other elements into another crystal's structure, and relaxing or resizing it with learned potentials"}, "values": {"plasma_frequency_eV": 1.39, "rms_fermi_velocity_1e5_m_per_s": 1.58, "resistivity_times_mean_free_path_1e-16_ohm_m2": 43.3, "lowest_plasma_frequency_eV": 1.35, "highest_plasma_frequency_eV": 1.49, "resistivity_times_mean_free_path_along_best_axis_1e-16_ohm_m2": 39.0, "resistivity_times_mean_free_path_along_worst_axis_1e-16_ohm_m2": 45.8}, "ground_state": {"method": "r²SCAN", "program": "dft", "energy_above_hull_meV_per_atom": 7, "magnetic_order": "none"}, "notes_on_the_results": {"notes": ["The plasma frequency is 1.35 eV in the ab plane and 1.49 along c, with a root mean square of 1.39. On their own k-mesh, these sums have 0.50 states per eV and atom at the Fermi level.", "The resistivity times λ is 45.8 × 10⁻¹⁶ Ω m² in the ab plane and 39.0 along c, with a harmonic mean of 43.3."]}, "run_times": {"this_property": ["r²SCAN single point with band energies (8 atoms, 500 k-points, bands at 85 k-points): 14 s on 4 vCPUs (AMD EPYC).", "r²SCAN single point with band energies, 6 runs (8 atoms, 500 k-points): from 13 s (bands at 170 k-points) to 28 s (bands at 1,150 k-points) on 16 vCPUs (AMD EPYC), summing to 1.9 min.", "BoltzTraP2, band interpolation and Boltzmann transport, 4 runs (8 atoms): from 4 s (7 bands, 85 irreducible k-points) to 11 s (8 bands, 1,150 irreducible k-points) on 4 vCPUs (AMD EPYC), summing to 24 s.", "Together these used 33 vCPU-minutes."]}}